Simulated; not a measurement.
{"series": "Guests on sites of Al at the antiphase boundary on (1 1 0) in zinc-blende AlAs", "what_changes": "the guest", "about": "These values are gathered from the members' own records, and the series may have further members that aren't given here. A pair of members is compared in the methods that have both. The methods disagree on it if two put it in opposite orders, each by more than any stated margin, and it's otherwise too close to tell if one is within that margin. Signs are counted likewise. A percentage is null where the mean size is within the margin. Agreement between methods doesn't show that they're right.", "quantities": [{"quantity": "the segregation energy on the site nearest the fault's middle, in eV", "methods_and_checks": ["Each energy is against a site far from the fault, and is negative where the fault binds the guest. r²SCAN relaxed a member in our DFT code, with plane waves and PAW, and any other functional is a single point on that structure, scaled to its own volume but for HSE06 and TASK. No segregation energy has been checked against a measurement."], "members": [{"member": "Be on a site of Al, at a charge of −1", "r2SCAN": 0.162, "HSE06": 0.153, "PBEsol": 0.13}, {"member": "B on a site of Al, neutral", "note": "The two farthest sites differ by 0.074 eV, or 10% of the largest energy near the fault, so the reference is that uncertain.", "r2SCAN": -0.775, "HSE06": -0.711, "PBEsol": -0.648}, {"member": "C on a site of Al, at a charge of +1", "note": "The two farthest sites differ by 0.111 eV, or 7% of the largest energy near the fault, so the reference is that uncertain.", "r2SCAN": -1.666, "HSE06": -1.574, "PBEsol": -1.443}, {"member": "Mg on a site of Al, at a charge of −1", "note": "The two farthest sites differ by 0.065 eV, or 10% of the largest energy near the fault, so the reference is that uncertain.", "r2SCAN": 0.656, "HSE06": 0.606, "PBEsol": 0.531}, {"member": "Si on a site of Al, at a charge of +1", "note": "The two farthest sites differ by 0.046 eV, or 6% of the largest energy near the fault, so the reference is that uncertain.", "r2SCAN": -0.726, "HSE06": -0.68, "PBEsol": -0.616}, {"member": "Ca on a site of Al, at a charge of −1", "note": "The two farthest sites differ by 0.165 eV, or 66% of the largest energy near the fault, so the reference is that uncertain.", "r2SCAN": 0.187, "HSE06": 0.195, "PBEsol": -0.178}, {"member": "Sc on a site of Al, neutral", "note": "The two farthest sites differ by 0.053 eV, or 7% of the largest energy near the fault, so the reference is that uncertain.", "r2SCAN": 0.745, "HSE06": 0.716, "PBEsol": 0.682}, {"member": "Ti on a site of Al, at a charge of +1", "r2SCAN": 0.365, "HSE06": 0.282, "PBEsol": 0.444}, {"member": "Mn on a site of Al, at a charge of −1", "note": "The two farthest sites differ by 0.053 eV, or 13% of the largest energy near the fault, so the reference is that uncertain.", "r2SCAN": 0.42, "HSE06": 0.463, "PBEsol": 0.291}, {"member": "Fe on a site of Al, neutral", "note": "The cell's moment differs by over 1.5 μB between sites, so their energies are of unlike magnetic states.", "r2SCAN": -0.22, "HSE06": -0.309, "PBEsol": -0.389}, {"member": "Zn on a site of Al, at a charge of −1", "note": "The two farthest sites differ by 0.030 eV, or 50% of the largest energy near the fault, so the reference is that uncertain.", "r2SCAN": 0.06, "HSE06": 0.114, "PBEsol": 0.03, "r2SCAN in VASP": 0.059}, {"member": "Ga on a site of Al, neutral", "r2SCAN": -0.387, "HSE06": -0.335, "PBEsol": -0.336}, {"member": "Ge on a site of Al, at a charge of +1", "note": "The two farthest sites differ by 0.033 eV, or 4% of the largest energy near the fault, so the reference is that uncertain.", "r2SCAN": -0.928, "HSE06": -0.864, "PBEsol": -0.799}, {"member": "As on a site of Al, neutral", "note": "The two farthest sites differ by 0.080 eV, or 9% of the largest energy near the fault, so the reference is that uncertain.", "r2SCAN": -0.846, "HSE06": -0.908, "PBEsol": -0.737}, {"member": "Zr on a site of Al, at a charge of +1", "r2SCAN": 0.386, "HSE06": 0.356, "PBEsol": 0.154}, {"member": "Cd on a site of Al, at a charge of −1", "note": "The two farthest sites differ by 0.079 eV, or 75% of the largest energy near the fault, so the reference is that uncertain.", "r2SCAN": 0.102, "HSE06": 0.131, "PBEsol": 0.046}, {"member": "In on a site of Al, neutral", "note": "The two farthest sites differ by 0.042 eV, or 15% of the largest energy near the fault, so the reference is that uncertain.", "r2SCAN": -0.287, "HSE06": -0.252, "PBEsol": -0.266}, {"member": "Sn on a site of Al, at a charge of +1", "r2SCAN": -0.764, "HSE06": -0.715, "PBEsol": -0.671}, {"member": "Sb on a site of Al, neutral", "note": "The two farthest sites differ by 0.179 eV, or 19% of the largest energy near the fault, so the reference is that uncertain.", "r2SCAN": -0.954, "HSE06": -1.034, "PBEsol": -0.904}, {"member": "Tl on a site of Al, neutral", "note": "The two farthest sites differ by 0.056 eV, or 9% of the largest energy near the fault, so the reference is that uncertain.", "r2SCAN": -0.643, "HSE06": -0.581, "PBEsol": -0.559}], "agreement": {"margin": 0.01, "all methods": {"on_each_member's_sign": {"agree": 19, "disagree": 1}, "on_each_pair's_order": {"agree": 181, "disagree": 9}}, "HSE06 against r2SCAN": {"on_each_member's_sign": {"agree": 20, "disagree": 0}, "on_each_pair's_order": {"agree": 187, "disagree": 2, "too_close_to_tell": 1}, "mean_difference": 0.0083, "mean_absolute_difference_as_percent_of_the_mean_size": 9.1, "mean_absolute_difference_in_changes_between_members_as_percent_of_their_mean_size": 8.8}, "PBEsol against r2SCAN": {"on_each_member's_sign": {"agree": 19, "disagree": 1}, "on_each_pair's_order": {"agree": 182, "disagree": 8}, "mean_difference": -0.00625, "mean_absolute_difference_as_percent_of_the_mean_size": 20.2, "mean_absolute_difference_in_changes_between_members_as_percent_of_their_mean_size": 21.6}}}, {"quantity": "the segregation energy on the next site, 3.0 Å from the fault's middle, in eV", "methods_and_checks": ["Each energy is against a site far from the fault, and is negative where the fault binds the guest. r²SCAN relaxed a member in our DFT code, with plane waves and PAW, and any other functional is a single point on that structure, scaled to its own volume but for HSE06 and TASK. No segregation energy has been checked against a measurement."], "members": [{"member": "Be on a site of Al, at a charge of −1", "r2SCAN": -0.011, "HSE06": -0.01, "PBEsol": -0.004}, {"member": "B on a site of Al, neutral", "note": "The two farthest sites differ by 0.074 eV, or 10% of the largest energy near the fault, so the reference is that uncertain.", "r2SCAN": 0.022, "HSE06": 0.041, "PBEsol": 0.035}, {"member": "C on a site of Al, at a charge of +1", "note": "The two farthest sites differ by 0.111 eV, or 7% of the largest energy near the fault, so the reference is that uncertain.", "r2SCAN": -0.017, "HSE06": 0.03, "PBEsol": 0.0}, {"member": "Mg on a site of Al, at a charge of −1", "note": "The two farthest sites differ by 0.065 eV, or 10% of the largest energy near the fault, so the reference is that uncertain.", "r2SCAN": -0.086, "HSE06": -0.095, "PBEsol": -0.093}, {"member": "Si on a site of Al, at a charge of +1", "note": "The two farthest sites differ by 0.046 eV, or 6% of the largest energy near the fault, so the reference is that uncertain.", "r2SCAN": 0.031, "HSE06": 0.047, "PBEsol": 0.034}, {"member": "Ca on a site of Al, at a charge of −1", "note": "The two farthest sites differ by 0.165 eV, or 66% of the largest energy near the fault, so the reference is that uncertain.", "r2SCAN": -0.25, "HSE06": -0.249, "PBEsol": -0.265}, {"member": "Sc on a site of Al, neutral", "note": "The two farthest sites differ by 0.053 eV, or 7% of the largest energy near the fault, so the reference is that uncertain.", "r2SCAN": -0.122, "HSE06": -0.115, "PBEsol": -0.125}, {"member": "Ti on a site of Al, at a charge of +1", "r2SCAN": -0.096, "HSE06": -0.067, "PBEsol": -0.088}, {"member": "Mn on a site of Al, at a charge of −1", "note": "The two farthest sites differ by 0.053 eV, or 13% of the largest energy near the fault, so the reference is that uncertain.", "r2SCAN": -0.092, "HSE06": -0.093, "PBEsol": -0.097}, {"member": "Fe on a site of Al, neutral", "note": "The cell's moment differs by over 1.5 μB between sites, so their energies are of unlike magnetic states.", "r2SCAN": -0.116, "HSE06": -0.086, "PBEsol": -0.12}, {"member": "Zn on a site of Al, at a charge of −1", "note": "The two farthest sites differ by 0.030 eV, or 50% of the largest energy near the fault, so the reference is that uncertain.", "r2SCAN": -0.059, "HSE06": -0.064, "PBEsol": -0.057, "r2SCAN in VASP": -0.06}, {"member": "Ga on a site of Al, neutral", "r2SCAN": -0.018, "HSE06": -0.015, "PBEsol": -0.016}, {"member": "Ge on a site of Al, at a charge of +1", "note": "The two farthest sites differ by 0.033 eV, or 4% of the largest energy near the fault, so the reference is that uncertain.", "r2SCAN": -0.014, "HSE06": 0.006, "PBEsol": -0.011}, {"member": "As on a site of Al, neutral", "note": "The two farthest sites differ by 0.080 eV, or 9% of the largest energy near the fault, so the reference is that uncertain.", "r2SCAN": -0.199, "HSE06": -0.191, "PBEsol": -0.188}, {"member": "Zr on a site of Al, at a charge of +1", "r2SCAN": -0.127, "HSE06": -0.109, "PBEsol": -0.123}, {"member": "Cd on a site of Al, at a charge of −1", "note": "The two farthest sites differ by 0.079 eV, or 75% of the largest energy near the fault, so the reference is that uncertain.", "r2SCAN": -0.106, "HSE06": -0.11, "PBEsol": -0.104}, {"member": "In on a site of Al, neutral", "note": "The two farthest sites differ by 0.042 eV, or 15% of the largest energy near the fault, so the reference is that uncertain.", "r2SCAN": -0.061, "HSE06": -0.059, "PBEsol": -0.058}, {"member": "Sn on a site of Al, at a charge of +1", "r2SCAN": -0.043, "HSE06": -0.028, "PBEsol": -0.04}, {"member": "Sb on a site of Al, neutral", "note": "The two farthest sites differ by 0.179 eV, or 19% of the largest energy near the fault, so the reference is that uncertain.", "r2SCAN": -0.377, "HSE06": -0.382, "PBEsol": -0.369}, {"member": "Tl on a site of Al, neutral", "note": "The two farthest sites differ by 0.056 eV, or 9% of the largest energy near the fault, so the reference is that uncertain.", "r2SCAN": -0.099, "HSE06": -0.089, "PBEsol": -0.093}], "agreement": {"margin": 0.01, "all methods": {"on_each_member's_sign": {"agree": 17, "disagree": 1, "too_close_to_tell": 2}, "on_each_pair's_order": {"agree": 162, "disagree": 1, "too_close_to_tell": 27}}, "HSE06 against r2SCAN": {"on_each_member's_sign": {"agree": 17, "disagree": 1, "too_close_to_tell": 2}, "on_each_pair's_order": {"agree": 164, "disagree": 0, "too_close_to_tell": 26}, "mean_difference": 0.0101, "mean_absolute_difference_as_percent_of_the_mean_size": 12.8, "mean_absolute_difference_in_changes_between_members_as_percent_of_their_mean_size": 15.7}, "PBEsol against r2SCAN": {"on_each_member's_sign": {"agree": 18, "disagree": 0, "too_close_to_tell": 2}, "on_each_pair's_order": {"agree": 169, "disagree": 0, "too_close_to_tell": 21}, "mean_difference": 0.0029, "mean_absolute_difference_as_percent_of_the_mean_size": 6.5, "mean_absolute_difference_in_changes_between_members_as_percent_of_their_mean_size": 8.0}}}]}